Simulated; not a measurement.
{"material": "Pm-3m CsPbBr₃(110) on R-3m B₆P(10-11)", "family": "junctions of semiconductors and insulators", "design": {"substrate": "B6P", "film": "CsPbBr3 Pm-3m", "fit": 1}, "method": "One abrupt interface between two stoichiometric slabs in vacuum, at 0 K, with the film strained to the substrate. Indices are on the axes of each space group's standard setting. Each crystal was relaxed beforehand in r²SCAN+rVV10 in VASP. The learned potential PET-MAD ranked its faces and endings, and with D3 chose the arrangement, and but for magnetic metals and some other magnets set the film's thinning and inner displacements and each slab's far face, which DFT holds as they are. r²SCAN+rVV10 in our DFT code (PAW, 480 eV, dipole correction) relaxed up to 6 Å on each side of the interface, and the same atoms of each slab alone, for up to three pairs of endings. The values are those of the pair with the highest work of separation less the cost of its two cuts, which is the potential's less what the bare slabs gain in DFT. Band edges are those of the unstrained bulk crystals in HSE06, plus any spin–orbit shift, lined up by the atoms' potentials in each slab's middle, and followed to the interface along any field there. The spin–orbit shifts of CsPbBr₃ are HSE06's own, on that build. They're how far the whole zone's edges move, against the mean potential, when the coupling is turned on.", "check_against_measurements": {"summary": "The valence offsets were compared with published measurements on 103 pairs, whatever face was measured, and the conduction offsets on 40, many of them derived from measured gaps. They were 0.91 and 0.93 eV off (root mean square). Half of the valence offsets were within 0.38 eV, but 19 missed by over 1 eV, and the worst by 3.9 eV. Sorted afterwards, those with a face that is said to be made neutral by a partly filled plane, or with a warning of a field, did no better than predicting no change, and those with a gap of over 6 eV were about 1.2 eV off. The work and the dipole are unchecked. About a fifth of the library was added after this comparison: most of its magnets, ordered alloys and semimetals, every crystal of over 24 atoms, and those with Pr, Nd or a noble gas.", "properties": {"valence offset": {"bar": "missed, with a mean error in a change of 0.92 eV, against a bar of 0.35 and 1.76 for predicting no change", "least_change_taken_as_resolved": "0.95 eV"}, "conduction offset": {"bar": "missed, with a mean error in a change of 0.70 eV, against a bar of 0.35 and 1.42 for predicting no change", "least_change_taken_as_resolved": "0.95 eV"}}}, "warnings": ["Nothing tests how far the two crystals would react in time, or whether this interface could be grown. Other faces, endings or oxygen contents can give very different values."], "caution": "Some of these results are doubtful; see the notes after them.", "substrate": {"formula": "B6P", "space_group": "R-3m", "lattice_lengths_A": [5.972, 5.972, 11.814], "face": "(10-11)", "cells_in_the_ending": 1, "outer_planes_before_relaxing": "P, B₂ at 0.5 Å, B₂ at 1.0 Å, B₄ at 1.9 Å", "on_the_relaxed_bare_face": "each element's outermost atom lies at a depth of 0.0 Å for P and 0.7 Å for B", "hse06_gap_eV": 3.2, "r2scan_rvv10_gap_without_spin_orbit_coupling_eV": 2.64, "spin_orbit_coupling_included": false, "bare_ionisation_energy_eV": 7.19, "bare_electron_affinity_eV": 3.99}, "film": {"formula": "CsPbBr3", "space_group": "Pm-3m", "lattice_lengths_A": [5.88, 5.88, 5.88], "face": "(110)", "cells_in_the_ending": 1, "outer_planes_before_relaxing": "Br, CsPbBr at 2.1 Å (the cut goes through a plane of Br₂, and leaves it partly filled, with Br)", "on_the_relaxed_bare_face": "each element's outermost atom lies at a depth of 0.0 Å for Br, 1.3 Å for Pb and 1.7 Å for Cs", "note": "The lattice lengths are the unstrained crystal's, and the bare levels the strained film's.", "hse06_gap_eV": 0.8, "r2scan_rvv10_gap_without_spin_orbit_coupling_eV": 1.89, "spin_orbit_coupling_included": true, "bare_ionisation_energy_eV": 5.31, "bare_electron_affinity_eV": 4.51}, "fit": "1 cell of CsPbBr₃(110) on 2 of B₆P(10-11), with [001] along [1-210], in 51.3 Å² and 137 atoms; the film is strained by +3.4% and +1.6% in the plane and −2.6% along its normal", "values": {"valence_offset_eV": 0.06, "conduction_offset_eV": -2.35, "work_of_separation_J_per_m2": 1.24, "shortest_distance_across_A": 2.04, "interface_dipole_eV": -1.82, "alignment": "between types I and II, as the two valence edges are nearly level"}, "standard_errors": {}, "definitions": {"valence_offset_eV": "The film's valence edge less the substrate's.", "conduction_offset_eV": "The film's conduction edge less the substrate's.", "work_of_separation_J_per_m2": "The energy to part the interface into two relaxed slabs, with the film still strained.", "shortest_distance_across_A": "The shortest distance between an atom of the substrate and one of the film.", "interface_dipole_eV": "How far joining raises the film's levels against the substrate's, from where a common vacuum level puts them."}, "search": ["the learned potential PET-MAD, with D3's dispersion, relaxed 32 placings, and has a work of separation of 1.41 J/m² for this one", "B₆P ends, before relaxing and in one cell of its face, in P, B₂ at 0.5 Å, B₂ at 1.0 Å, B₄ at 1.9 Å", "CsPbBr₃ ends, before relaxing and in one cell of its face, in Br, CsPbBr at 2.1 Å (the cut goes through a plane of Br₂, and leaves it partly filled, with Br)"], "other_endings": [], "bonding": "shortest distance across 2.04 Å (Br–B, the film's atom first); contacts within 1.17 times their covalent radii and 0.7 Å of both atoms' shortest: Br–B 3.9 per nm² at 2.04–2.09 Å, Pb–P 1.9 per nm² at 2.73 Å, Cs–P 1.9 per nm² at 3.51 Å", "structure": {"cell_A": [[-3.407, 4.905, 0.0], [-7.061, -4.905, 0.0], [0.0, 0.0, 51.84]], "symbols": "P B B B B B B B B B B B B P P B B B B B B B B B B B B P P B B B B B B B B B B B B P P B B B B B B B B B B B B P P B B B B B B B B B B B B P P B B B B B B B B B B B B P P B B B B B B B B B B B B P P B B B B B B B B B B B B P Br Cs Pb Br Br Br Cs Pb Br Br Br Cs Pb Br Br Br Cs Pb Br Br Br Cs Pb Br Br", "substrate_atoms": 112, "positions_from_the_learned_potential_A": [[-6.01, -0.55, 6.59], [-8.74, -2.44, 7.38], [-3.04, 1.53, 7.44], [-3.22, 3.2, 7.79], [-1.53, 0.77, 7.79], [-7.64, -2.87, 8.67], [-8.76, -1.25, 8.67], [-4.12, 1.92, 8.74], [-3.05, 0.38, 8.74], [-1.56, 0.84, 9.57], [-3.16, 3.15, 9.57], [-8.65, -2.38, 10.04], [-3.05, 1.52, 10.22], [-5.97, -0.51, 10.62], [-7.66, -1.68, 11.51], [-3.51, 1.2, 11.88], [-4.98, 0.18, 12.09], [-6.83, -3.05, 12.56], [-8.65, -0.43, 12.56], [-2.44, 0.8, 13.37], [-3.51, 2.34, 13.37], [-0.72, 0.64, 13.49], [-3.06, 4.01, 13.49], [-8.62, -0.42, 14.3], [-6.81, -3.03, 14.3], [-3.41, 1.26, 14.77], [-4.89, 0.24, 14.98], [-7.8, -1.78, 15.35], [-2.42, 1.95, 16.25], [-5.34, -0.07, 16.62], [-6.81, -1.09, 16.83], [-1.6, 0.59, 17.3], [-3.41, 3.2, 17.3], [-9.5, -0.47, 18.11], [-7.16, -3.83, 18.11], [-7.78, -0.63, 18.23], [-6.71, -2.17, 18.23], [-3.39, 3.22, 19.04], [-1.57, 0.61, 19.04], [-5.24, -0.0, 19.51], [-6.71, -1.03, 19.72], [-2.56, 1.85, 20.11], [-4.23, 0.7, 20.98], [-7.26, -1.41, 21.28], [-8.7, -2.41, 21.69], [-8.7, -0.7, 22.05], [-7.1, -3.0, 22.05], [-6.08, -1.71, 22.57], [-7.13, -0.2, 22.57], [-2.51, 3.08, 23.18], [-1.39, 1.48, 23.18], [-6.77, -2.8, 23.78], [-8.4, -0.47, 23.78], [-6.72, -1.03, 24.04], [-8.22, -2.08, 24.42], [-5.15, 0.06, 24.81], [-4.19, 4.36, 6.59], [-6.91, 2.47, 7.38], [-8.27, 1.53, 7.44], [-5.04, -1.7, 7.79], [-6.76, 0.77, 7.79], [-5.81, 2.04, 8.67], [-3.53, -1.25, 8.67], [-5.95, -2.99, 8.74], [-8.29, 0.38, 8.74], [-6.79, 0.84, 9.57], [-4.99, -1.75, 9.57], [-6.83, 2.53, 10.04], [-4.88, -3.39, 10.22], [-0.74, -0.51, 10.62], [-5.83, 3.22, 11.51], [-8.74, 1.2, 11.88], [-10.22, 0.18, 12.09], [-5.01, 1.86, 12.56], [-3.41, -0.43, 12.56], [-7.67, 0.8, 13.37], [-5.34, -2.57, 13.37], [-5.95, 0.64, 13.49], [-4.89, -0.9, 13.49], [-3.39, -0.42, 14.3], [-4.98, 1.87, 14.3], [-8.65, 1.26, 14.77], [-10.12, 0.24, 14.98], [-5.97, 3.12, 15.35], [-7.66, 1.95, 16.25], [-3.51, 4.83, 16.62], [-4.98, 3.81, 16.83], [-6.83, 0.59, 17.3], [-5.24, -1.7, 17.3], [-4.27, -0.47, 18.11], [-5.34, 1.07, 18.11], [-2.55, -0.63, 18.23], [-4.89, 2.74, 18.23], [-5.22, -1.69, 19.04], [-6.81, 0.61, 19.04], [-3.41, 4.9, 19.51], [-4.89, 3.88, 19.72], [-7.78, 1.87, 20.04], [-9.49, 0.67, 20.99], [-1.85, -1.29, 21.46], [-3.3, -2.29, 21.41], [-3.38, -0.64, 22.04], [-5.19, 1.96, 22.04], [-4.33, 3.11, 23.11], [-2.01, -0.24, 23.11], [-4.41, -1.91, 22.64], [-6.74, 1.44, 22.64], [-5.46, 1.72, 23.8], [-3.7, -0.81, 23.8], [-5.61, 3.37, 24.39], [-3.71, -2.58, 24.09], [-8.71, 1.22, 24.74], [-1.75, -1.2, 45.25], [-4.54, 0.5, 43.54], [-6.78, -4.69, 43.99], [-8.36, -2.17, 43.64], [-4.45, -3.09, 42.15], [-4.15, 4.38, 41.47], [-8.16, -2.03, 39.84], [-2.93, -2.03, 39.84], [-4.63, 0.42, 39.84], [-1.17, -0.8, 37.82], [-4.7, -3.26, 37.82], [-4.63, 0.42, 35.79], [-6.46, -4.48, 35.79], [-8.16, -2.03, 35.79], [-4.7, -3.26, 33.77], [-1.17, -0.8, 33.77], [-8.16, -2.03, 31.74], [-2.93, -2.03, 31.74], [-4.63, 0.42, 31.74], [-4.38, 4.22, 29.94], [-4.45, -3.06, 29.23], [-4.3, 0.65, 28.16], [-6.27, -4.34, 27.2], [-8.57, -2.32, 26.44], [-5.07, 3.75, 26.31]], "relaxed_positions_A": [[-6.01, -0.55, 6.59], [-8.74, -2.44, 7.38], [-3.04, 1.53, 7.44], [-3.22, 3.2, 7.79], [-1.53, 0.77, 7.79], [-7.64, -2.87, 8.67], [-8.76, -1.25, 8.67], [-4.12, 1.92, 8.74], [-3.05, 0.38, 8.74], [-1.56, 0.84, 9.57], [-3.16, 3.15, 9.57], [-8.65, -2.38, 10.04], [-3.05, 1.52, 10.22], [-5.97, -0.51, 10.62], [-7.66, -1.68, 11.51], [-3.51, 1.2, 11.88], [-4.98, 0.18, 12.09], [-6.83, -3.05, 12.56], [-8.65, -0.43, 12.56], [-2.44, 0.8, 13.37], [-3.51, 2.34, 13.37], [-0.72, 0.64, 13.49], [-3.06, 4.01, 13.49], [-8.62, -0.42, 14.3], [-6.81, -3.03, 14.3], [-3.41, 1.26, 14.77], [-4.89, 0.24, 14.98], [-7.8, -1.78, 15.35], [-2.42, 1.95, 16.25], [-5.34, -0.07, 16.62], [-6.81, -1.09, 16.83], [-1.6, 0.59, 17.3], [-3.41, 3.2, 17.3], [-9.5, -0.47, 18.11], [-7.16, -3.83, 18.11], [-7.78, -0.63, 18.23], [-6.71, -2.17, 18.23], [-3.39, 3.22, 19.04], [-1.57, 0.61, 19.04], [-5.24, -0.0, 19.51], [-6.71, -1.03, 19.72], [-2.57, 1.85, 20.13], [-4.23, 0.7, 20.99], [-7.26, -1.41, 21.29], [-8.7, -2.41, 21.69], [-8.7, -0.7, 22.06], [-7.09, -3.0, 22.06], [-6.09, -1.7, 22.59], [-7.13, -0.2, 22.59], [-2.51, 3.07, 23.2], [-1.4, 1.47, 23.2], [-6.78, -2.8, 23.8], [-8.4, -0.47, 23.8], [-6.72, -1.03, 24.08], [-8.23, -2.08, 24.45], [-5.14, 0.07, 24.88], [-4.19, 4.36, 6.59], [-6.91, 2.47, 7.38], [-8.27, 1.53, 7.44], [-5.04, -1.7, 7.79], [-6.76, 0.77, 7.79], [-5.81, 2.04, 8.67], [-3.53, -1.25, 8.67], [-5.95, -2.99, 8.74], [-8.29, 0.38, 8.74], [-6.79, 0.84, 9.57], [-4.99, -1.75, 9.57], [-6.83, 2.53, 10.04], [-4.88, -3.39, 10.22], [-0.74, -0.51, 10.62], [-5.83, 3.22, 11.51], [-8.74, 1.2, 11.88], [-10.22, 0.18, 12.09], [-5.01, 1.86, 12.56], [-3.41, -0.43, 12.56], [-7.67, 0.8, 13.37], [-5.34, -2.57, 13.37], [-5.95, 0.64, 13.49], [-4.89, -0.9, 13.49], [-3.39, -0.42, 14.3], [-4.98, 1.87, 14.3], [-8.65, 1.26, 14.77], [-10.12, 0.24, 14.98], [-5.97, 3.12, 15.35], [-7.66, 1.95, 16.25], [-3.51, 4.83, 16.62], [-4.98, 3.81, 16.83], [-6.83, 0.59, 17.3], [-5.24, -1.7, 17.3], [-4.27, -0.47, 18.11], [-5.34, 1.07, 18.11], [-2.55, -0.63, 18.23], [-4.89, 2.74, 18.23], [-5.22, -1.69, 19.04], [-6.81, 0.61, 19.04], [-3.41, 4.9, 19.51], [-4.89, 3.88, 19.72], [-7.78, 1.87, 20.05], [-9.5, 0.67, 21.0], [-1.87, -1.3, 21.44], [-3.3, -2.29, 21.42], [-3.39, -0.65, 22.05], [-5.2, 1.95, 22.05], [-4.33, 3.11, 23.13], [-2.01, -0.23, 23.13], [-4.42, -1.91, 22.66], [-6.74, 1.43, 22.66], [-5.45, 1.72, 23.82], [-3.7, -0.8, 23.82], [-5.6, 3.38, 24.41], [-3.7, -2.57, 24.11], [-8.72, 1.21, 24.77], [-1.8, -1.24, 45.26], [-4.58, 0.46, 43.55], [-6.82, -4.73, 44.01], [-8.4, -2.2, 43.65], [-4.5, -3.13, 42.16], [-4.2, 4.34, 41.49], [-8.21, -2.07, 39.86], [-2.98, -2.07, 39.86], [-4.68, 0.38, 39.86], [-1.21, -0.84, 37.83], [-4.74, -3.29, 37.83], [-4.68, 0.38, 35.81], [-6.51, -4.52, 35.81], [-8.21, -2.07, 35.81], [-4.74, -3.29, 33.78], [-1.21, -0.84, 33.78], [-8.21, -2.07, 31.76], [-2.98, -2.07, 31.76], [-4.68, 0.38, 31.76], [-4.41, 4.21, 29.98], [-4.42, -3.07, 29.24], [-4.27, 0.67, 28.22], [-6.29, -4.37, 27.23], [-8.56, -2.31, 26.5], [-5.07, 3.75, 26.34]], "largest_force_eV_per_A": 0.034}, "notes_on_the_results": {"warnings": ["Alone, the slab of B₆P has states deep in its gap, as a face that isn't fully reconstructed does. Its bare levels, the dipole and the work may therefore be far from a real surface's, and so may the line-up where the crystals hardly bond.", "In the slab of CsPbBr₃, the elements' potentials have shifted from the bulk's by amounts that differ by 0.28 eV, and their mean places its edges.", "CsPbBr₃'s bare levels, and so the dipole, are those of its partly filled plane, and may be far from a real surface's. So may the line-up, where the crystals hardly bond.", "The joined cell has next to no gap in r²SCAN, so the offsets depend on how the states there are filled.", "The joined cell has rearranged, moving an atom of Br in CsPbBr₃ by 1.3 Å, and another search could end elsewhere.", "The comparison with measurements had no search of the whole zone, and took every spin–orbit shift from r²SCAN, so it doesn't test how the edges of CsPbBr₃ are found here."]}, "run_times": ["structure search with the learned potential PET-MAD and D3 (137 atoms): 446 s on 16 vCPUs (AMD EPYC).", "r²SCAN+rVV10 potentials and edges of a bulk crystal in our DFT code, 2 runs (5 to 14 atoms): 3 to 4 s each on 16 vCPUs (AMD EPYC).", "HSE06 band edges of a bulk crystal in our DFT code, 2 runs (5 to 14 atoms): 8 to 9 s each on 16 vCPUs (AMD EPYC).", "r²SCAN+rVV10 relaxation of a slab in our DFT code, 3 runs (25 to 137 atoms): 35 to 225 s each on 16 vCPUs (Intel Xeon).", "r²SCAN+rVV10 single point of a slab in our DFT code, 3 runs (25 to 137 atoms): 20 to 103 s each on 16 vCPUs (Intel Xeon).", "HSE06 band edges of B₆P, at listed points and over the zone, in our DFT code (14 atoms): 13 s on 16 vCPUs (AMD EPYC).", "HSE06 band edges of CsPbBr₃, at listed points and over the zone, in our DFT code (5 atoms): 12 s on 16 vCPUs (Intel Xeon).", "HSE06 band edges of CsPbBr₃ over the zone, without and with spin–orbit coupling, each started from r²SCAN, in our DFT code (5 atoms): 129 s on 16 vCPUs (Intel Xeon)."]}